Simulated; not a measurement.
{"formula": "Fr2Ga2As2O", "space_group": "C2/m", "property": "band gap", "method": {"name": "HSE06, without phonons or spin–orbit coupling, but for the values that name the coupling", "program": "dft", "known_error": "In our tests on 150 semiconductors to which it gave 1 to 4 eV, HSE06 missed the measured gap by 0.3 eV on average, and was up to about 1 eV too narrow in ionic ones."}, "notes": ["HSE06's band edges were sought on its k-mesh, at points where the ground state's bands lie at or near their edges, and where its own levels pointed to a narrower gap. So a place that symmetry doesn't fix is usually taken from those bands, and is only rough.", "The change that spin–orbit coupling makes to the gap is from HSE06 made self-consistent with it.", "In our tests on 16 gaps under 4 eV, HSE06 with the coupling was 0.2 eV narrower than measured on average, and it can be 1 eV narrower in an ionic crystal.", "Coordinates of k are in the reciprocal axes of the conventional cell.", "The remaining notes are on the crystal's structure and ground state.", "Nearly all the compounds of Fr from which the hull is built are copies of like elements' compounds, so a missing competing phase is likelier than usual."], "structure": {"cell": {"a": 12.348, "b": 4.112, "c": 8.678, "beta": 121.21}, "sites": [["Fr", "4i", 0.4325, 0, 0.6654], ["Ga", "4i", 0.167, 0, 0.0504], ["As", "4i", 0.207, 0, 0.7898], ["O", "2a", 0, 0, 0]], "relaxed_in": "r²SCAN+rVV10", "starting_structure": "a guess, made by putting other elements into another crystal's structure, with its cell estimated from like compounds, by learned potentials and a fit to DFT's volumes"}, "values": {"band_gap_eV": 1.57, "gap_type": "indirect", "valence_top_at": "near k = (0.62, 0.06, −0.43)", "conduction_bottom_at": "near k = (0.93, 0, −0.31)", "least_direct_gap_eV": 1.63, "least_direct_gap_at": "zone-boundary point k = (1, 0, −0.5)", "band_gap_with_spin_orbit_eV": 1.48, "least_direct_gap_with_spin_orbit_eV": 1.52}, "ground_state": {"method": "r²SCAN+rVV10", "program": "dft", "energy_above_hull_meV_per_atom": 0, "band_gap_eV": 1.19, "band_gap_with_spin_orbit_eV": 1.13, "magnetic_order": "none"}, "notes_on_the_results": {"notes": ["At their nearest, the two edges' k-points lie 0.26 Å⁻¹ apart."]}, "run_times": {"this_property": ["HSE06 single point with band energies, 2 runs (7 atoms): 9 s (24 k-points, bands at 4 k-points) and 19 s (81 k-points, bands at 6 k-points) on 16 vCPUs (Intel Xeon).", "HSE06+SOC single point with band energies (7 atoms, 24 k-points, bands at 4 k-points): 6.5 min on 32 vCPUs (Intel Xeon).", "Together these used 3.6 vCPU-hours."]}}